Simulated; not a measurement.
{"formula": "Y2Ti4O11", "space_group": "C2/c", "property": "elastic stiffness", "method": {"name": "r²SCAN, from the stresses under strains of about 1% with the atoms relaxed, at 0 K", "program": "dft", "known_error": "In our tests of r²SCAN on semiconductors and insulators without moments, the bulk modulus was typically 6% from the measured one (167 crystals), and the shear modulus 4%, mostly too high (57)."}, "notes": ["The constants are the independent ones, in Voigt's notation, with x along a and y in the plane of a and b.", "The first three moduli are a polycrystal's, as Hill's means of Reuss's and Voigt's bounds, and they give the sound speeds and the Debye temperature. The hydrostatic bulk modulus is a single crystal's, in the limit of zero pressure. The minimum conductivity is Cahill's estimate of what vibrations alone would carry in the same solid fully disordered, at high temperature, and isn't the crystal's.", "An elastically stable crystal can still have unstable vibrations.", "The remaining notes are on the crystal's structure and ground state.", "In a wide-gap oxide of Ti, V, Nb, Ta, Mo or W, the gap in r²SCAN is typically 0 to 15% below the measured edge of absorption, by our tests."], "values": {"bulk_modulus_GPa": 147, "shear_modulus_GPa": 65.6, "young_modulus_GPa": 171, "poisson_ratio": 0.31, "elastically_stable": true, "elastic_constants_GPa": {"C11": 162, "C12": 115, "C13": 104, "C22": 325, "C23": 118, "C33": 241, "C44": 79.2, "C55": 76.2, "C66": 60.2, "C15": 25.1, "C25": -3.9, "C35": 3.9, "C46": 0.9}, "density_g_per_cm3": 4.57, "hydrostatic_bulk_modulus_GPa": 137, "bulk_modulus_bounds_GPa": [137, 156], "shear_modulus_bounds_GPa": [61.9, 69.3], "universal_anisotropy_index": 0.73, "bulk_over_shear_modulus": 2.24, "young_moduli_along_x_y_z_GPa": [94.0, 227, 166], "linear_compressibilities_along_x_y_z_per_TPa": [4.78, 0.73, 1.76], "longitudinal_sound_speed_km_per_s": 7.15, "transverse_sound_speed_km_per_s": 3.79, "mean_sound_speed_km_per_s": 4.23, "debye_temperature_K": 556, "minimum_lattice_thermal_conductivity_W_per_m_K": 1.6}, "structure": {"cell": {"a": 13.288, "b": 5.041, "c": 12.508, "beta": 109}, "sites": [["Y", "8f", 0.197, 0.0093, 0.095], ["Ti", "8f", 0.0308, 0.4486, 0.9027], ["Ti", "8f", 0.1134, 0.0583, 0.3104], ["O", "4e", 0, 0.3473, 0.25], ["O", "8f", 0.0467, 0.1384, 0.6664], ["O", "8f", 0.0698, 0.3452, 0.0568], ["O", "8f", 0.1398, 0.2682, 0.4442], ["O", "8f", 0.1621, 0.2381, 0.9018], ["O", "8f", 0.2223, 0.1817, 0.2762]], "relaxed_in": "r²SCAN", "starting_structure": "a guess, made by putting other elements into another crystal's structure, and relaxing or resizing it with learned potentials"}, "ground_state": {"method": "r²SCAN", "program": "dft", "energy_above_hull_meV_per_atom": 3, "magnetic_order": "none"}, "run_times": {"this_property": ["r²SCAN relaxation in a fixed cell for the elastic constants, 9 runs (34 atoms, 48 k-points): from 25 s (5 steps) to 1.8 min (6 steps) on 16 vCPUs (AMD EPYC), summing to 7.2 min."]}}